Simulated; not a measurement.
{"film": "amorphous In–Zn oxide (In:Zn = 2:1)", "defect": "two H in an oxygen vacancy", "series": "Pairs of H in oxygen vacancies in amorphous In–Zn oxide (In:Zn = 2:1), from site to site", "method": "Plane-wave PAW DFT in our DFT code, at the one k-point (¼, ¼, ¼) and at the film's own fixed lattice. r²SCAN found the structures, with the middle of a smooth cutoff at 330 eV in the searches and then at 540 eV. HSE06, DD-PBE0 and HISS are single points at those structures, at 510 eV. DD-PBE0 has 1/ε∞ = 0.246 of exact exchange, by the film's calculated ε∞, and HISS is a double range-separated hybrid. An even number of electrons was relaxed without spin, and then tested for a lower magnetic state in r²SCAN, but in the hybrids only at saddles with a narrow gap. \"HSE06, relaxed\" is no single point, but has each structure converged again in HSE06. At each charge DFT relaxed starting structures about the site, and for a full shell that stayed there a learned potential proposed more. The lowest form at the site was taken, which needn't be the lowest in the cell. Where hops were searched, it then settled, step by step, into any lower minimum that it reaches with its electrons kept, either over less than 0.2 eV or, if that minimum is no hop away, by a way no higher than its lowest hop. Values are for the settled form unless they say otherwise. At charge 0 only forms with both H on metals were searched, and others may lie lower. At +2, which was searched less widely, the pair is H₂, or one H on metal with a hydroxyl near it. A hop moves an O or H by over 1.5 Å to another site, or changes what an H is bonded to. It keeps any trapped electrons at every minimum and saddle on its way, and in r²SCAN has a barrier back of at least 0.15 eV. Its barrier is r²SCAN's highest saddle over the start, with no zero-point energy or correction for images. Where it has several, those within 0.1 eV of that one were tested too, and some lower ones, as where its prefactor is large. Its rate adds the waiting time over any of them that lengthens the wait by a quarter or more in some method. An untested one may still be the slowest. A rate is along that one way, and counts no time in any minimum but the start. A hop's end may fall further. A single hop may be undone, so these aren't the activation energies of diffusion. Climbing-image nudged elastic bands (NEBs) ran towards the likeliest neighbouring minima. A saddle was sought at each hump, and any that converged was relaxed down both sides, until saddles, or NEBs with no hump, joined the two ends, or a few rounds had run. The lowest hops found are given, with each sort of end in turn. Rates are from harmonic transition-state theory with quantum modes and no thermal expansion, times Skodje and Truhlar's tunnelling factor for a parabolic barrier. A prefactor is one saddle's rate divided by exp(−barrier/kT), so it includes the zero-point energy, which the barrier leaves out. Every method's rate has r²SCAN's prefactor, in which any other mode within 15 cm⁻¹ of zero counts as 15. The modes are the whole cell's, at the lower cutoff. Structures and charges are r²SCAN's. In, Ga and Zn count as bonded to O within 2.65, 2.35 and 2.5 Å, and to H within 2.45, 2.2 and 2.25. A bond to O is broken or made if it passes that by 0.15 Å on both sides. Coordinates are in Å from the O, the vacant site, the H or the middle of two H.", "film's_making": "The film is modelled by 8 cubic, periodic and stoichiometric cells of 168 atoms, with no surface and no hydrogen of their own. A learned potential cooled each from a melt, at 30 K/ps from 1,900 to 700 K, at no pressure. Most compositions were cooled more slowly, but those like this one then tend to crystallise. r²SCAN relaxed the cells to zero pressure, though a cube keeps a shear stress of about 1 GPa, and aged them: it put a vacancy (neutral, and +2) or a proton at each O, or a hydride beside each metal atom, relaxed, undid that and relaxed again, and kept any form that was over 0.04 eV lower with no O–O or metal–metal bond. A wider search can still find lower ones. A sputtered or ALD film isn't made so, and its structure may differ.", "known_errors": "At 34 sites r²SCAN's search was repeated with twice the effort and another seed. Of their 50 lowest barriers, 37 stayed within 0.05 eV. The rest moved by a median of 24%, and three several-fold, mostly as the defect began in another form. At the full cutoff and with opposite finite differences, 12 hops' r²SCAN prefactors moved by 0.08 of a decade (root mean square; 20%), but the harmonic approximation itself wasn't tested. Converged again in cells eight times as large, in r²SCAN at the lower cutoff, 61 barriers moved by 0.10 eV (root mean square; 12% of their mean), and most where the defect rearranges the film widely. Nine more had saddles whose filled level lay over r²SCAN's conduction edge or within 0.3 eV of it, and at least four of those ionised. Even with their electrons kept at the defect, the nine fell by 25% on average (17% in HSE06 at those structures), and two by over 75%. At the same structures, 31 r²SCAN barriers differed in VASP by 0.05 eV (root mean square; 6%). Against the RPA at the same structures, 36 barriers of defects with H were on average 12% lower in r²SCAN, and 7 to 8% in HSE06 and DD-PBE0, while HISS's scattered by 12%. For 24 of bare vacancies, the root mean square difference was 5% in HSE06 and DD-PBE0, 10% in r²SCAN and 14% in HISS.", "lab_check": "We found no measured barrier or rate that is known to be this defect's, so these values are unchecked. Models of films' anneals and transistors' drift that were built on like calculations have missed their tests against measurements.", "cell": {"atoms": "In48 Zn24 O96", "side_Å": 13.01, "film's_density_g/cm³": 6.48}, "site": "cell 6, site 77 (InZn2), an O that was chosen at random, apart from its cell's others", "charges": [{"charge": "0", "start": {"vacant_O_site_in_the_perfect_film": {"its_metals_(and_how_many_O_each_has)": "Zn at 1.87 Å (4 O), In at 2.04 Å (5 O), Zn at 2.05 Å (5 O)", "Bader_charge_e": -1.27, "electron's_potential_energy_over_the_mean_at_O_eV": 0.33}, "hydrogen_is": "two H on metals", "hydrogen": [{"nearest_O_Å": 2.438, "its_metals": "Zn at 1.60 Å (3 O), Zn at 1.62 Å (3 O)", "other_H_Å": 2.558, "Bader_charge_e": -0.34}, {"nearest_O_Å": 2.625, "its_metals": "In at 1.74 Å (4 O)", "other_H_Å": 2.558, "Bader_charge_e": -0.37}]}, "search": "31 relaxations at neighbouring places, 11 NEBs and 10 saddles", "ionising": "It can give electrons to the conduction band, as it becomes one H on metal and a hydroxyl. In r²SCAN the lowest such way found has its top 0.93 eV over the start. That is only an upper bound, and has no rate, since the band lies well over its true edge at this k-point.", "hops": [{"hop": "H moves among the metals", "saddles_on_the_way": 1, "H_moves_Å": [2.79, 0.27], "film's_change": {"furthest_move": "O by 1.24 Å", "move_over_0.5_Å": "2 O and 1 Zn", "bonds_broken": "1 In–O and 2 Zn–O", "bonds_made": "4 Zn–O"}, "saddle": {"its_unstable_mode_moves_most": "H", "hydrogen": [{"nearest_O_Å": 2.562, "its_metals": "Zn at 1.53 Å (3 O)", "other_H_Å": 2.374, "Bader_charge_e": -0.35}, {"nearest_O_Å": 2.528, "its_metals": "In at 1.74 Å (4 O), Zn at 1.98 Å (4 O)", "other_H_Å": 2.374, "Bader_charge_e": -0.39}], "atoms_within_3.5_Å_of_the_moving_H_xyz": "H 0.00 0.00 0.00; Zn 1.03 -0.56 -0.99; H 0.50 1.76 -1.52; O -1.65 -1.29 1.48; Zn 1.98 -0.91 1.53; O -0.05 1.49 2.21; In -2.77 -0.28 0.14; O -0.01 -2.61 -1.13; Zn -0.65 -0.20 2.77; O 2.44 -1.66 -0.26; Zn -0.94 -2.87 0.57; O -2.62 1.45 -1.01; In -0.89 2.77 -1.28; O 2.11 -0.35 -2.66; O 3.04 0.86 1.34", "imaginary_wavenumber_cm⁻¹": 216}, "end": {"hydrogen_is": "two H on metals", "hydrogen": [{"nearest_O_Å": 2.585, "its_metals": "Zn at 1.58 Å (3 O), In at 2.28 Å (5 O)", "other_H_Å": 2.441, "Bader_charge_e": -0.45}, {"nearest_O_Å": 2.583, "its_metals": "In at 1.75 Å (4 O)", "other_H_Å": 2.441, "Bader_charge_e": -0.37}]}, "end_over_the_start_eV": {"r²SCAN": 0.07, "HSE06": 0.1, "DD-PBE0": 0.1, "HISS": 0.21, "HSE06, relaxed": 0.09}, "barrier_eV": {"r²SCAN": 0.47, "HSE06": 0.55, "DD-PBE0": 0.55, "HISS": 0.71, "HSE06, relaxed": 0.54}, "barrier's_range_across_methods": {"eV": 0.24, "percent_of_their_mean": 43}, "zero-point_change_eV": -0.08, "rates": {"100 °C": {"prefactor_THz": 120.0, "log10_of_the_rate_per_second": {"r²SCAN": 7.7, "HSE06": 6.7, "DD-PBE0": 6.7, "HISS": 4.5, "HSE06, relaxed": 6.7}, "range_in_decades": 3.3, "H's_rate_over_D's": 1.5}, "250 °C": {"prefactor_THz": 80.0, "log10_of_the_rate_per_second": {"r²SCAN": 9.4, "HSE06": 8.6, "DD-PBE0": 8.6, "HISS": 7.0, "HSE06, relaxed": 8.7}, "range_in_decades": 2.3, "H's_rate_over_D's": 1.4}, "400 °C": {"prefactor_THz": 68.0, "log10_of_the_rate_per_second": {"r²SCAN": 10.3, "HSE06": 9.7, "DD-PBE0": 9.7, "HISS": 8.5, "HSE06, relaxed": 9.8}, "range_in_decades": 1.8, "H's_rate_over_D's": 1.3}}}]}], "note_on_the_runs": "A run of rough relaxations has up to four, with the time of all and the steps of the longest.", "run_times": ["rough r²SCAN relaxations of a search, in our DFT code, 8 runs (169 atoms): 231 to 512 s each on 8 vCPUs (AMD EPYC).", "rough r²SCAN bands, with their saddles and descents, in our DFT code, 11 runs (169 atoms): 87 to 1,245 s each on 8 vCPUs (AMD EPYC).", "r²SCAN saddle search and single point, in our DFT code, 2 runs (169 atoms): 190 to 266 s each on 8 vCPUs (AMD EPYC).", "single points in HSE06, DD-PBE0, HISS, with the search for lower states, in our DFT code (169 atoms): 48 s on one H200.", "HSE06 saddle search and single point, in our DFT code (169 atoms): 33 s on one H200.", "r²SCAN relaxation and single point, in our DFT code (169 atoms): 169 s on 8 vCPUs (AMD EPYC).", "single points in HSE06, DD-PBE0, HISS, with the search for lower states, in our DFT code (169 atoms): 53 s on one H100.", "HSE06 relaxation and single point, in our DFT code (169 atoms): 26 s on one H100.", "the whole cell's rough r²SCAN force constants, by finite differences, in our DFT code (169 atoms): 216 s on one H100.", "the whole cell's rough r²SCAN force constants, by finite differences, in our DFT code (169 atoms): 167 s on one H200."]}